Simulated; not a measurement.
{"reaction": "Ti(CH3)Cl3 + O → Ti(CH2)Cl3 + OH", "what": "Abstraction in the gas: O takes H from C.", "about": "One reaction of two uncharged molecules in the gas. The first is a precursor for atomic layer or chemical vapour deposition, a fragment of one or the product of its earlier exchanges, and the other a co-reactant, etchant, by-product or radical that it may meet. Such reactions run where doses overlap, and are only analogues of those on a surface. The reaction was listed by rule, so the same pair may react faster in another way, and its molecules may never have been made. Each is taken as a monomer, though some, such as BH3 and many of Al's, dimerise. Formulas show which atoms are joined, and no multiple bonds.", "method": {"program": "PySCF 2.15.1, in Gaussian basis sets with density fitting. Elements beyond Kr have scalar-relativistic core potentials, and lighter ones no relativity.", "search": "The learned potential OrbMol-v2 searched each molecule's shapes, conformers and spins. It sought the path from random guesses with the bonds half made, and by drawing the free molecules together, and followed each saddle down on both sides. Isomers of one complex are taken to interconvert freely.", "structures": "The lowest few forms of each molecule and the lowest path's saddles were relaxed in ωB97X-D3(BJ), in def2-TZVP with def2-SVP on C and H. So were that path's intermediates, and the reactants' complex and the deepest one where the potential binds them by over 34 kJ/mol, in one whole spin. That functional also gave the harmonic vibrations (by finite differences), the dipoles, the Mayer bond orders and the Hirshfeld charges, whose free atoms are spherical, spin-restricted Hartree–Fock ones.", "energies": "Single points on those structures in def2-TZVPD, with no counterpoise correction. ωB97M-V is the main method, and each molecule has the spin that is lowest in it. Open shells are unrestricted, and so is a singlet saddle, pair's complex or molecule with a partly filled d shell, where ωB97X-D3(BJ) finds that lower. Those states were tested for stability only in that functional, from which the others start. The d⁰ molecules of Cr, Ru and Os were tested too, unless a doubt says otherwise, but are taken as open shells only where all four functionals prefer that by 8 kJ/mol or more, since exact exchange favours it. Other singlet molecules are restricted and untested. r²SCAN has no exact exchange, and usually puts barriers too low. Spin–orbit coupling is left out, but for the levels of free O, OH and halogen atoms, which are from separate first-order PBE0 runs in our DFT code.", "CCSD(T)": "On restricted Hartree–Fock orbitals with a frozen core, in def2-TZVPP, plus MP2's change on going to def2-QZVPP. It isn't extrapolated to a complete basis. Transition metals' outer s and p shells, and the d shells of Ga to Br and In to I, are correlated in these valence bases with no counterpoise correction, which overbinds their saddles and complexes (by up to 26 kJ/mol, or 39%, in a few tests in MP2).", "thermal_terms": "Ideal gases at 1 bar, of rigid rotors with unscaled harmonic vibrations, each in one conformer. The entropy of modes under about 100 cm⁻¹ is damped by Grimme's formula. All the methods share these terms.", "rates": "Transition-state theory from the free reactants over each saddle, with Eckart's tunnelling. That is in series with their meeting, as hard spheres 5 Å across, and with the products' parting, by detailed balance with such a meeting (or for a single product, with its falling apart at kT/h). They're forward rates, in the limit of high pressure, with any complex in a steady state. An error of 10 kJ/mol changes one eightfold at 300 °C. The shared entropies' error can be tenfold too, and isn't in the spread."}, "known_errors": ["Against measurements on small molecules, ωB97M-V missed three of our five marks. Its reaction enthalpies are off by 7 kJ/mol on average (8%) in 27 cases with no transition metal, which passed, and by 20 (24%) in 14 with one, which missed. Its 16 rates of abstraction are off threefold on average, which passed. Its 12 other rates are off twentyfold, and their changes between like cases by 106%, which missed. The worst are its only two of transition metals: Ti(NMe2)4 with NH3 is ten million times too slow, for no known reason, and Fe(CO)4 with H2, which changes spin, 20,000 times too fast. Its 20 activation energies are off by 7 kJ/mol (42%), which missed. In that order CCSD(T), which lacks that Ti case, is off by 6%, 16%, elevenfold, eightfold and 21%. Four more cases have no calculated rate. Nearly all the rates are of silanes and germanes, and none is of Mo, W, Ru, Rh or Ir, nor of an exchange between centres, a silylation, an addition to an oxo or a transfer of O.", "In 47 random cases with a rate, most of them small, a separate search from other random starts gave one over ten times higher in 1 (2%), by 300,000 times, and over ten times lower in 2.", "DFT refines only the potential's lowest saddle for a stage, unless that fails. "], "molecules": {"Ti(CH3)Cl3": {"spin": "singlet", "reacting_bonds": ["C–H 1.10 Å, order 0.91"], "dipole_D": 1.74, "symmetry_number": 3}, "O": {"spin": "triplet", "dipole_D": 0.0, "symmetry_number": 1}, "Ti(CH2)Cl3": {"spin": "doublet", "dipole_D": 2.14, "symmetry_number": 1}, "OH": {"spin": "doublet", "reacting_bonds": ["O–H 0.98 Å, order 0.99"], "charges_e": ["O -0.17"], "dipole_D": 1.75, "symmetry_number": 1}}, "reaction_enthalpy_at_298_K_kJ_mol": {"ωB97M-V": -14.3, "PW6B95-D3(BJ)": -14.1, "PBE0-D3(BJ)": -19.8, "r²SCAN-D4": -36.9, "CCSD(T)": -9.8, "range": "27.1 kJ/mol, 143% of their mean size", "signs": "agree"}, "of_which_zero_point_kJ_mol": -12.1, "reaction_entropy_at_298_K_J_mol_K": 49.3, "ωB97M-V_reaction_free_energy_at_1_bar_kJ_mol": {"100 °C": -32.4, "200 °C": -37.1, "300 °C": -41.6, "400 °C": -46.2}, "paths": [{"whole_spin": "triplet", "tries": 192, "path": "The lowest found. A lower one may exist.", "stages": [{"saddle_between": "the reactants' complex and the products' complex, by descents in DFT", "imaginary_mode_cm-1": "1686i", "enthalpy_over_the_free_reactants_at_298_K_kJ_mol": {"ωB97M-V": 24.5, "PW6B95-D3(BJ)": 14.1, "PBE0-D3(BJ)": 5.1, "r²SCAN-D4": -18.9, "CCSD(T)": 35.4, "range": "54.3 kJ/mol, 277% of their mean size", "signs": "differ"}, "of_which_zero_point_kJ_mol": -15.9, "entropy_at_298_K_J_mol_K": -107.5, "parting": ["C–H 1.29 Å, order 0.51"], "forming": ["O–H 1.23 Å, order 0.48"], "charge_on_the_first_reactants_atoms_e": 0.1, "spin_on_them": 0.54, "structure_Å": "Ti 0.00 0.00 0.00; C -0.88 -0.22 -1.80; H -1.87 0.59 -1.58; H -1.35 -1.19 -2.02; H -0.36 0.21 -2.67; Cl 0.56 2.09 0.13; Cl -1.47 -0.65 1.45; Cl 1.71 -1.32 -0.10; O -2.85 1.31 -1.51"}], "lowest_complexes_found": [{"what": "the reactants' complex", "enthalpy_over_the_free_reactants_at_298_K_kJ_mol": {"ωB97M-V": -120.0, "PW6B95-D3(BJ)": -133.6, "PBE0-D3(BJ)": -134.1, "r²SCAN-D4": -173.4, "range": "53.4 kJ/mol, 38% of their mean size", "signs": "agree"}, "entropy_at_298_K_J_mol_K": -96.6, "parting": ["C–H 1.09 Å, order 0.96"], "forming": ["O–H 2.72 Å, order 0.00"], "other_bonds_between_the_two": ["Ti–O 1.80 Å, order 1.18"], "charge_on_the_first_reactants_atoms_e": 0.19, "spin_on_them": 1.11}]}], "rates": {"°C": [100, 200, 300, 400], "log10_rate_constant_cm3_per_molecule_and_s": {"ωB97M-V": [-14.7, -14.2, -13.8, -13.5], "PW6B95-D3(BJ)": [-13.4, -13.1, -12.9, -12.7], "PBE0-D3(BJ)": [-12.4, -12.3, -12.1, -12.0], "r²SCAN-D4": [-9.7, -10.0, -10.2, -10.4], "CCSD(T)": [-16.2, -15.4, -14.8, -14.3], "range": [6.5, 5.4, 4.6, 3.9]}, "ωB97M-V_log10_chance_per_collision": [-5.5, -5.0, -4.7, -4.4], "ωB97M-V_limited_at_300_°C_by": "a saddle", "ωB97M-V_tunnelling_factor_at_the_highest_saddle": [6.2, 3.1, 2.2, 1.8]}, "doubts": ["Some of these results are doubtful; see the notes after them."], "notes_on_the_results": {"doubts": ["DFT didn't confirm the potential's lowest saddle for a stage of the triplet path, so the one given is from its next, which was up to 39 kJ/mol higher."]}, "run_times": ["search over shapes, conformers and spins, with the learned potential OrbMol-v2, 3 runs (2 to 8 atoms): 9 to 20 s each on 4 vCPUs (AMD EPYC, Intel Xeon).", "ωB97X-D3(BJ) relaxations and vibrations, and single points in four functionals, in PySCF (8 atoms): 237 s on 8 vCPUs (AMD EPYC).", "ωB97X-D3(BJ) relaxations and vibrations, and single points in four functionals, in PySCF, 2 runs (1 to 2 atoms): 5 to 7 s each on 4 vCPUs (AMD EPYC).", "ωB97X-D3(BJ) relaxations and vibrations, and single points in four functionals, in PySCF (7 atoms): 847 s on 16 vCPUs (AMD EPYC).", "search for a reaction's path, with the learned potential OrbMol-v2, 2 runs (9 atoms): 153 to 284 s each on 16 vCPUs (AMD EPYC).", "ωB97X-D3(BJ) saddle search and vibrations, and single points in four functionals, in PySCF (9 atoms): 7,017 s on 8 vCPUs (Intel Xeon).", "ωB97X-D3(BJ) relaxation of a complex, its vibrations, and single points in four functionals, in PySCF (9 atoms): 1,146 s on 8 vCPUs (AMD EPYC).", "CCSD(T) in a triple-zeta basis, and MP2 in that and a quadruple-zeta one, in PySCF, 2 runs (7 to 9 atoms): 1,995 to 3,892 s each on 16 vCPUs (AMD EPYC).", "CCSD(T) in a triple-zeta basis, and MP2 in that and a quadruple-zeta one, in PySCF (8 atoms): 796 s on 8 vCPUs (AMD EPYC).", "CCSD(T) in a triple-zeta basis, and MP2 in that and a quadruple-zeta one, in PySCF, 2 runs (1 to 2 atoms): 5 s each on 4 vCPUs (AMD EPYC)."]}